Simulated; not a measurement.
{"property": "segregation of a dopant, solute or vacancy to a planar fault", "host": "Si", "host_structure": "diamond-cubic", "fault": "intrinsic stacking fault on (1 1 1)", "guest": "Zr on a site of Si, neutral", "series": ["Guests on sites of Si at the intrinsic stacking fault on (1 1 1) in diamond-cubic Si"], "definition": "A segregation energy is that of the cell with the guest at a site, less that with it at the reference, 12.2 Å from the fault's middle. A negative one means that the fault binds the guest. The record is for this charge alone, which needn't be the stable one.", "method": "r²SCAN in VASP 6.6.1, with plane waves and PAW, in a fixed periodic cell of 192 sites, in which the faults lie 25 Å apart and the guest 13.3 Å from its images. The learned potential PET-MAD, which knows no charge, relaxed 24 starts, with the guest or its neighbours pushed off each site. r²SCAN relaxed every atom, from each ideal site and from a form off it, and from six pushes of the guest or a neighbour, shaken and without symmetry. It took the PAW files Si and Zr_sv, and our own optimiser moved the atoms. Any Bader charges are critic2's, on VASP's grid, and any moments are within the PAW spheres. The plane waves had a cutoff of 350 eV, with Gaussian smearing of 0.01 eV, and energies are taken to zero width. The k-mesh was 2×2×1, shifted off Γ. Each final structure was run with and without spin, unless it had closed shells and a gap of over 0.4 eV, and the lower state kept. HSE06 and PBEsol repeated the main sites as single points on r²SCAN's structures, at 350 and 350 eV. The structures were scaled by 0.999 for PBEsol, which brings the pure host to that functional's own volume. HSE06 began from r²SCAN's spin, at the one k-point (¼, ¼, ¼) and with a coarser grid for the orbitals, and its energies add r²SCAN's change from those to its own mesh and grid. There is no spin–orbit coupling, and no vibration or temperature. Neighbours are listed out to 2.87 Å, or to 1.22 times the nearest one's distance if that is more. The clean fault's and the perfect crystal's values are from smaller cells, with their own meshes and cutoffs.", "known_errors": "No segregation energy has been checked against a measurement. Wider or longer cells moved ten guests' energies by 0.003 eV (3%) on average, and at most by 0.019. A search with about three times the starts, and harder shakes, changed one of 32 cases drawn at random by over 0.01 eV: an interstitial H, by 0.08. None of those guests had a lone pair. Any checks and tests that are quoted were made in another program, our DFT code, on like cells. On 33 cases in semiconductors, the two programs' segregation energies differed on average by 0.005 eV (2%) in r²SCAN and 0.004 (2%) in HSE06, and at most by 0.04 of 1.5 eV.", "doubts": ["Some of these results are doubtful; see the notes after them."], "agreement": "The methods agree on the sign. They span 0.044, or 8% of their mean size.", "lowest_site_near_the_fault": {"height_ang": -3.56}, "sites": [{"height_ang": -0.4, "r2SCAN": {"without_the_guest": {"stacking": "hexagonal", "neighbours_ang": "3 Si at 2.358, 1 Si at 2.372"}, "neighbours_ang": "3 Si at 2.559, 1 Si at 2.815, 1 Si at 3.010, 3 Si at 3.088", "move_off_the_site_ang": 1.04, "bader_charge_e": 1.4, "gap_on_a_mesh_that_misses_the_band_edges_eV": 0.99}}, {"height_ang": -2.77, "r2SCAN": {"without_the_guest": {"stacking": "hexagonal", "neighbours_ang": "3 Si at 2.357, 1 Si at 2.372"}, "neighbours_ang": "1 Si at 2.585, 3 Si at 2.606", "move_off_the_site_ang": 0.01, "bader_charge_e": 1.4, "gap_on_a_mesh_that_misses_the_band_edges_eV": 1.03}}, {"height_ang": -3.56, "r2SCAN": {"without_the_guest": {"stacking": "cubic", "neighbours_ang": "4 Si at 2.356"}, "neighbours_ang": "3 Si at 2.557, 1 Si at 2.838, 1 Si at 2.948, 3 Si at 3.093", "move_off_the_site_ang": 1.02, "bader_charge_e": 1.4, "gap_on_a_mesh_that_misses_the_band_edges_eV": 1.03}}, {"height_ang": -5.91, "r2SCAN": {"without_the_guest": {"stacking": "cubic", "neighbours_ang": "4 Si at 2.355"}, "neighbours_ang": "1 Si at 2.538, 2 Si at 2.543, 1 Si at 2.859", "move_off_the_site_ang": 0.89, "bader_charge_e": 1.4, "gap_on_a_mesh_that_misses_the_band_edges_eV": 0.99}}, {"height_ang": -9.84, "r2SCAN": {"without_the_guest": {"stacking": "cubic", "neighbours_ang": "4 Si at 2.355"}, "neighbours_ang": "3 Si at 2.546, 1 Si at 2.860", "move_off_the_site_ang": 0.89, "bader_charge_e": 1.4, "gap_on_a_mesh_that_misses_the_band_edges_eV": 0.98}}, {"height_ang": -12.19, "role": "the reference", "stands_at_eV": 0.0, "r2SCAN": {"without_the_guest": {"stacking": "cubic", "neighbours_ang": "4 Si at 2.355"}, "neighbours_ang": "3 Si at 2.545, 1 Si at 2.859", "move_off_the_site_ang": 0.89, "bader_charge_e": 1.4, "gap_on_a_mesh_that_misses_the_band_edges_eV": 1.01}}], "change_in_the_fault's_energy_for_each_percent_of_those_sites_mJ_per_m2": {"about": "It's an estimate for dilute guests spread at random, with no segregation. One part sums the energies on the 8 atomic planes of Si nearest the fault, and is uncertain by about 0.5, from the reference alone. The other is from the fault's own stress, as each per cent changes the lattice by +0.109%, taken as alike along all axes.", "r2SCAN": -22.8, "its_parts": {"from_the_sites": -24.2, "from_the_lattice": 1.4}}, "relaxation_volume_at_the_reference_from_the_cell's_pressure_r2SCAN_ang3": 6.6, "clean_fault_r2SCAN": {"energy_mJ_per_m2": 55.2, "expansion_along_the_normal_ang": 0.042, "volume_for_each_site_ang3": 20.16}, "perfect_crystal_r2SCAN": {"space_group": "Fd-3m (227)", "unstrained_cell_to_which_the_indices_refer": {"a_ang": 5.44, "b_ang": 5.44, "c_ang": 5.44, "alpha": 90.0, "beta": 90.0, "gamma": 90.0}, "bulk_modulus_at_fixed_shape_and_sites_GPa": 98, "unstrained_gap_on_its_own_denser_mesh_eV": 0.78}, "structures_r2SCAN": {"about": "The atoms are those nearest the guest, in Å from it, with z along the fault's normal.", "cell_ang": [[11.54, -6.663, 0.0], [0.0, 13.325, 0.0], [0.0, 0.0, 25.168]], "at_a_height_of_-0.4_ang": ["Zr 0.000 0.000 0.000", "Si -0.001 -2.541 -0.296", "Si -2.202 1.269 -0.296", "Si 2.202 1.271 -0.295", "Si 0.000 0.000 2.815", "Si -0.001 -0.001 -3.010", "Si 1.991 1.148 2.061", "Si -0.001 -2.300 2.061", "Si -1.993 1.148 2.060", "Si 1.956 3.436 -1.073", "Si 3.954 -0.025 -1.074", "Si 1.995 -3.415 -1.074", "Si -1.960 3.435 -1.074", "Si -1.998 -3.414 -1.074", "Si -3.957 -0.025 -1.074"], "at_the_reference": ["Zr 0.000 0.000 0.000", "Si 0.883 0.510 2.331", "Si 0.854 -2.041 -1.258", "Si -1.341 1.760 -1.258", "Si 2.333 1.347 -0.955", "Si -1.139 -0.658 2.863", "Si -1.166 -2.929 -0.334", "Si -3.119 0.455 -0.334", "Si -1.156 -2.884 2.039", "Si -3.076 0.441 2.039", "Si -3.107 -1.794 -1.096", "Si 2.724 -2.999 -0.292", "Si -1.235 3.859 -0.291", "Si 0.718 -1.861 -3.558", "Si -1.253 1.552 -3.558", "Si 2.745 -0.722 2.931", "Si 0.747 2.739 2.931"]}, "notes_on_the_results": {"doubts": ["The lowest form found isn't the same at every site, so a lower one may have been missed at some.", "Every method takes the structures that r²SCAN prefers. At one or more sites, PBEsol probably prefers another form, so from its own lowest structures its energies would differ."]}, "run_times": ["r²SCAN relaxation of the perfect crystal, in VASP (2 atoms): 40 s on 16 vCPUs (AMD EPYC).", "r²SCAN relaxation of a fault, with single points of it and of the perfect crystal, in VASP (16 atoms): 158 s on 32 vCPUs (AMD EPYC).", "a search of a guest's sites and forms on the learned potential PET-MAD (192 atoms): 137 s on 16 vCPUs (AMD EPYC).", "r²SCAN runs of the wide cell without a guest, in VASP, 2 runs (192 atoms): 417 to 1,831 s each on 32 vCPUs (AMD EPYC).", "r²SCAN relaxation and single point of a guest at one site, in VASP, 48 runs (192 atoms): 847 to 13,914 s each on 32 vCPUs (AMD EPYC, Intel Xeon).", "HSE06 single points on r²SCAN's structures, in VASP, 4 runs (192 atoms): 859 to 1,560 s each on 32 vCPUs (AMD EPYC).", "PBEsol search for the perfect crystal's volume, in VASP (2 atoms): 10 s on 16 vCPUs (Intel Xeon).", "PBEsol single points on r²SCAN's structures, in VASP, 4 runs (192 atoms): 179 to 220 s each on 32 vCPUs (AMD EPYC, Intel Xeon)."]}